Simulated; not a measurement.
{"title": "Diffusion of F through IrSi, as an interstitial", "series": ["F in silicides, between the sites", "Light impurities in IrSi, between the sites"], "method": "Plane-wave PAW DFT in VASP 6.6.1, in a neutral periodic cell of the ideal crystal, of fixed size, with no spin–orbit coupling. The supercells have no spin, though PBEsol tested the guest's main structures for a moment. The learned potentials PET-OMat-S 1.0 and PET-MAD-S 1.6 proposed structures and shaped the optimiser's steps, and give none of the values. r²SCAN relaxed them with quicker settings: a coarse 2×2×2 k-mesh, a smearing of 0.2 eV, a cutoff of 400 eV, and softer PAW datasets, some with fewer semicore shells. Those also gave the guest's force constants, by central differences with the host held still. Its final energies are single points at 500 eV, with the recommended or harder datasets, on a 5×5×5 mesh in the coarse mesh's density (Harris's energy), extrapolated from a smearing of 0.1 eV to none. For those each structure was given any symmetry that it had within 0.1 Å, and stretched to those datasets' lattice, which was relaxed at 800 eV. r²SCAN+rVV10, PBEsol and RPBE gave single points at those structures on the coarse mesh, stretched to each one's own lattice (for r²SCAN+rVV10 only to first order, by the pressure), and take r²SCAN's correction for the mesh and its force constants. Each relaxed its own gases and elements.", "search": "Between them the potentials found 28 forms and tried 135 paths. r²SCAN's runs on those that could matter numbered 52 for single points, 5 for relaxations and 12 for searches for saddles. Each new saddle that converged was followed down to its ends. Twenty random cases were searched again, harder and from another seed but with the same potentials. They gave no path that was over 0.02 eV (1%) lower. The guest may push out a host atom that stays near, but the crystal has no other defect. In a real film, grain boundaries are often much faster than the lattice.", "definitions": "A migration barrier is the highest saddle of the lowest path found on which the guest can travel without end in those directions, over its lowest form. Directions are on the conventional cell's three axes. The diffusivity is a lone interstitial's, from harmonic transition-state theory for each hop found, summed over the crystal's network of them. It counts only the guest's own vibrations, and leaves out the host's, tunnelling, recrossing, expansion, melting and changes of phase. The theory fails where a barrier is under a few kT, and an error of 0.1 eV is 0.75 decades at 400 °C. The activation energy and D₀ are those of the tangent to ln D against 1/kT. The permeability is the interstitials' steady flux times a film's thickness, with 1 bar of each named gas on one side and no guest on the other. It assumes a dilute solution, surfaces in equilibrium with the gases, and that no compound of the guest forms, so under a reactive gas it's only a coefficient, to be scaled down to the guest's real activity. A relaxation volume is the defect's swelling of the crystal at a fixed shape: the rise in the cell's pressure times its volume, over the bulk modulus for an even scaling of the perfect crystal. A free crystal's can differ much where the crystal is anisotropic or its atoms shift under pressure, and a small one even in sign. The strain energy is roughly what the even swelling would release, and hasn't been taken off.", "known_errors": "We found no sound measurement for this sort of guest and host, so these values are unchecked. In tests, a still finer mesh moved barriers by up to 0.04 eV (3%) in eight cases, harder datasets at 600 eV by up to 0.01 eV (1%) in six, and a self-consistent density by as much in five. The fine mesh's own correction can be 0.2 eV (about 10%), so the path that the coarse one chose may not be quite the lowest. The cell's size wasn't tested. Relaxation volumes come from the coarse mesh, and were up to 12% off for five interstitials, and probably about 20% for copper's vacancy, though one doubtful test gave 50%. A hop that seemed to lie well under the highest had only one single point, which can miss its top.", "doubts": ["Some of these results are doubtful; see the notes after them."], "host": {"name": "IrSi", "structure": "MnP type", "space_group": "Pnma (62)", "r²SCAN lattice constants, Å": [5.548, 3.262, 6.273], "r²SCAN bulk modulus, under a uniform stretch with no relaxation, GPa": 263, "supercell": "96 sites, about 12 Å or more from their images", "formation energy, eV per atom": {"r²SCAN": -0.74, "r²SCAN+rVV10": -0.74, "PBEsol": -0.74, "RPBE": -0.68}, "r²SCAN mean Bader charges, e": {"Ir": -1.24, "Si": 1.24}}, "traps": "In r²SCAN, the Ir vacancy binds this guest by 2.39 eV. In r²SCAN, the Si vacancy binds this guest by 2.20 eV. With vacancies in equilibrium, r²SCAN has at most about 10^-4 of the guests as interstitials at 400 °C. So a measured diffusivity would be that much lower, unless the guest moves faster with vacancies, which wasn't calculated. Such traps lower the effective diffusivity, but not the steady permeation by interstitials.", "values": {"migration barrier along [0 1 0], eV": {"static": {"r²SCAN": 0.51, "r²SCAN+rVV10": 0.47, "PBEsol": 0.41, "RPBE": 0.5}, "with zero-point energies": {"r²SCAN": 0.49, "r²SCAN+rVV10": 0.45, "PBEsol": 0.39, "RPBE": 0.48}}, "migration barrier in all three dimensions, eV": {"static": {"r²SCAN": 1.36, "r²SCAN+rVV10": 1.35, "PBEsol": 1.25, "RPBE": 1.18}, "with zero-point energies": {"r²SCAN": 1.33, "r²SCAN+rVV10": 1.32, "PBEsol": 1.22, "RPBE": 1.15}}, "agreement": "r²SCAN, r²SCAN+rVV10, PBEsol and RPBE put the lowest static barrier from 0.41 to 0.51 eV, a spread of 20% of r²SCAN's value.", "diffusivity in the fastest direction": {"direction, in r²SCAN at 400 °C": "along [0 1 0]", "log₁₀ D, with D in m²/s": {"100 °C": {"r²SCAN": -14.1, "r²SCAN+rVV10": -13.6, "PBEsol": -12.7, "RPBE": -13.9}, "400 °C": {"r²SCAN": -11.1, "r²SCAN+rVV10": -10.9, "PBEsol": -10.3, "RPBE": -11.0}, "800 °C": {"r²SCAN": -9.7, "r²SCAN+rVV10": -9.5, "PBEsol": -9.1, "RPBE": -9.6}}, "activation energy at 400 °C, eV": {"r²SCAN": 0.49, "r²SCAN+rVV10": 0.45, "PBEsol": 0.4, "RPBE": 0.49}, "log₁₀ D₀ at 400 °C, with D₀ in m²/s": {"r²SCAN": -7.5, "r²SCAN+rVV10": -7.5, "PBEsol": -7.2, "RPBE": -7.3}}, "diffusivity in the slowest direction": {"direction, in r²SCAN at 400 °C": "along [0 0 1]", "log₁₀ D, with D in m²/s": {"100 °C": {"r²SCAN": -24.3, "r²SCAN+rVV10": -24.1, "PBEsol": -22.7, "RPBE": -21.8}, "400 °C": {"r²SCAN": -16.2, "r²SCAN+rVV10": -16.1, "PBEsol": -15.2, "RPBE": -14.8}, "800 °C": {"r²SCAN": -12.5, "r²SCAN+rVV10": -12.4, "PBEsol": -11.8, "RPBE": -11.6}}, "activation energy at 400 °C, eV": {"r²SCAN": 1.35, "r²SCAN+rVV10": 1.33, "PBEsol": 1.24, "RPBE": 1.17}, "log₁₀ D₀ at 400 °C, with D₀ in m²/s": {"r²SCAN": -6.1, "r²SCAN+rVV10": -6.1, "PBEsol": -5.9, "RPBE": -6.1}}, "log₁₀ of the permeability in the fastest direction, in atoms m⁻¹ s⁻¹": {"under F₂": {"100 °C": {"r²SCAN": 3.8, "r²SCAN+rVV10": 4.3, "PBEsol": 1.7, "RPBE": -2.1}, "400 °C": {"r²SCAN": 9.7, "r²SCAN+rVV10": 10.0, "PBEsol": 8.6, "RPBE": 6.5}, "800 °C": {"r²SCAN": 12.6, "r²SCAN+rVV10": 12.7, "PBEsol": 11.9, "RPBE": 10.6}}, "under HF and H₂": {"100 °C": {"r²SCAN": -33.6, "r²SCAN+rVV10": -33.1, "PBEsol": -35.4, "RPBE": -37.8}, "400 °C": {"r²SCAN": -11.2, "r²SCAN+rVV10": -10.9, "PBEsol": -12.2, "RPBE": -13.4}, "800 °C": {"r²SCAN": -0.6, "r²SCAN+rVV10": -0.5, "PBEsol": -1.2, "RPBE": -2.0}}}}, "the lowest form, in r²SCAN": {"form": "The guest is on a site of Si, 0.65 Å from its centre. An atom of Si (1.7 Å from the guest) lies off the sites, or shares one.", "guest's nearest atoms' distances, Å": {"Si": [1.68], "Ir": [2.15]}, "guest's Bader charge, e": -0.88, "guest's Bader volume, Å³": 9.1, "quanta of the guest's vibrations, meV": [20, 41, 67], "relaxation volume, Å³": 12.3, "strain energy of the fixed cell, eV": 0.09, "atoms around the guest (x y z from it, Å)": "Si 0.12 0.00 1.67; Ir -1.72 0.00 -1.30; Ir 1.37 0.00 -1.89; Si 2.30 1.61 -0.15; Si 2.30 -1.61 -0.15; Ir -1.52 1.84 1.62; Ir -1.52 -1.84 1.62; Si -0.48 -1.59 -2.66; Si -0.48 1.59 -2.66; Ir 1.28 1.92 2.14; Ir 1.28 -1.92 2.14; Si 0.20 3.29 0.55; Si 0.20 -3.29 0.55"}, "the highest saddle for travel in all three dimensions, in r²SCAN": {"on a hop in which": "the guest moves 1.52 Å", "form": "The guest lies 1.64 Å from the nearest site, which is one of Ir.", "guest's nearest atoms' distances, Å": {"Si": [2.03, 2.1], "Ir": [2.15, 2.15, 2.62]}, "guest's Bader charge, e": -0.84, "guest's Bader volume, Å³": 8.6, "quanta of the guest's vibrations across the path, meV": [23, 46], "relaxation volume, Å³": 12.4, "strain energy of the fixed cell, eV": 0.09, "atoms around the guest (x y z from it, Å)": "Si 1.30 0.00 -1.56; Si -1.94 0.00 0.80; Ir 0.14 -2.14 -0.10; Ir 0.14 2.14 -0.10; Ir 0.10 0.00 2.62; Si -0.84 1.71 -2.31; Si -0.84 -1.71 -2.31; Si 1.90 -1.69 1.60; Si 1.90 1.69 1.60; Ir -2.61 1.78 -0.58; Ir -2.61 -1.78 -0.58; Ir 2.90 1.63 -0.66; Ir 2.90 -1.63 -0.66"}, "path": {"about": "These hops can be repeated without end, with any steps between forms that differ by under 0.35 Å, which are taken to have no barrier and aren't listed. Energies here are r²SCAN's with the quicker settings, which can be 0.1 eV or more off, over form A, which is the lowest. A form with no energy wasn't fully relaxed in DFT, and its shape may be a learned potential's.", "forms": {"A": {"energy, eV": 0.0, "form": "The guest is on a site of Si, 0.65 Å from its centre. An atom of Si (1.7 Å from the guest) lies off the sites, or shares one.", "guest's nearest atoms' distances, Å": {"Si": [1.68], "Ir": [2.15]}}, "B": {"energy, eV": 0.38, "form": "The guest lies 1.13 Å from the nearest site, which is one of Si. Site with no atom of its own within 0.7 Å: Si (1.1 Å from the guest). An atom of Si (1.7 Å from the guest) lies off the sites, or shares one.", "guest's nearest atoms' distances, Å": {"Si": [1.75, 1.96], "Ir": [2.16]}}, "C": {"energy, eV": 0.29, "form": "The guest lies 1.36 Å from the nearest site, which is one of Si.", "guest's nearest atoms' distances, Å": {"Si": [1.82, 1.85], "Ir": [2.23]}}}, "hops": [{"from": "A", "to": "B", "in which": "the guest moves 1.14 Å", "top, eV": 0.39}, {"from": "B", "to": "C", "top, eV": null, "note": "No saddle was shown to join these forms. The path is a learned potential's or a straight one, which DFT checked only by single points."}, {"from": "C", "to": "C", "top, eV": null, "note": "No saddle was shown to join these forms. The path is a learned potential's or a straight one, which DFT checked only by single points."}, {"from": "C", "to": "B", "top, eV": null, "note": "No saddle was shown to join these forms. The path is a learned potential's or a straight one, which DFT checked only by single points."}, {"from": "B", "to": "A", "in which": "the guest moves 1.14 Å", "top, eV": 0.39}]}, "notes_on_the_results": {"doubts": ["The hop that limits travel along [0 1 0] has no final energy, so that barrier is rougher.", "The barrier rests on a hop that DFT checked only by single points, as no descent from a saddle confirmed it. Without that hop the quicker settings give 0.73 eV, in place of 0.47."]}, "run_times": ["a perfect crystal, relaxed in r²SCAN in VASP, 4 runs (1 to 8 atoms): 74 to 867 s each on 32 vCPUs (AMD EPYC, Intel Xeon).", "a perfect crystal, relaxed in PBEsol in VASP, 3 runs (1 to 8 atoms): 35 to 683 s each on 32 vCPUs (AMD EPYC).", "a perfect crystal, relaxed in RPBE in VASP, 3 runs (1 to 8 atoms): 33 to 605 s each on 32 vCPUs (AMD EPYC, Intel Xeon).", "a perfect crystal, relaxed in r²SCAN+rVV10 in VASP, 3 runs (1 to 8 atoms): 77 to 1,125 s each on 32 vCPUs (AMD EPYC).", "a reference gas, relaxed in r²SCAN in VASP, with its vibrations, 3 runs (2 atoms): 197 to 355 s each on 16 vCPUs (AMD EPYC, Intel Xeon).", "a reference gas, relaxed in PBEsol in VASP, with its vibrations, 3 runs (2 atoms): 142 to 195 s each on 16 vCPUs (AMD EPYC, Intel Xeon).", "a reference gas, relaxed in RPBE in VASP, with its vibrations, 3 runs (2 atoms): 90 to 153 s each on 16 vCPUs (AMD EPYC).", "a reference gas, relaxed in r²SCAN+rVV10 in VASP, with its vibrations, 3 runs (2 atoms): 550 to 829 s each on 16 vCPUs (AMD EPYC).", "single points in r²SCAN and r²SCAN+rVV10 in VASP, with Bader charges by critic2, and r²SCAN's levels on the fine mesh, 7 runs (96 to 97 atoms): 1,524 to 4,119 s each on 32 vCPUs (AMD EPYC, Intel Xeon).", "a PBEsol single point in VASP, on the coarse mesh, 7 runs (96 to 97 atoms): 348 to 586 s each on 16 vCPUs (AMD EPYC, Intel Xeon).", "a RPBE single point in VASP, on the coarse mesh, 7 runs (96 to 97 atoms): 397 to 682 s each on 16 vCPUs (AMD EPYC, Intel Xeon).", "a search for forms and paths with the learned potential PET-OMat-S 1.0, which only proposes structures (97 atoms): 842 s on 8 vCPUs (AMD EPYC).", "a search for forms and paths with the learned potential PET-MAD-S 1.6, which only proposes structures (97 atoms): 1,607 s on 8 vCPUs (AMD EPYC).", "the choice of the next runs, with any further paths from the learned potential PET-OMat-S 1.0, 11 runs: 2 to 492 s each on 4 vCPUs (AMD EPYC, Intel Xeon).", "a r²SCAN single point in VASP, to screen a proposed structure, 52 runs (97 atoms): 342 to 792 s each on 16 vCPUs (AMD EPYC, Intel Xeon).", "a r²SCAN relaxation in VASP, with the guest's force constants, 5 runs (97 atoms): 750 to 2,129 s each on 32 vCPUs (AMD EPYC, Intel Xeon).", "a r²SCAN search for a saddle in VASP, with the guest's force constants and a descent to its ends, 10 runs (97 atoms): 1,899 to 11,468 s each on 32 vCPUs (AMD EPYC, Intel Xeon).", "a r²SCAN search for a saddle in VASP, from an elastic band, with the guest's force constants and a descent to its ends, 2 runs (97 atoms): 2,075 to 11,726 s each on 32 vCPUs (AMD EPYC, Intel Xeon).", "PBEsol single points in VASP, with and without spin, 2 runs (97 atoms): 1,017 to 1,239 s each on 16 vCPUs (AMD EPYC, Intel Xeon)."]}